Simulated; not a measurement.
{"formula": "CaPd2Au", "space_group": "R-3m", "property": "Bader charges", "method": {"name": "r²SCAN, with Bader's analysis of the density", "program": "our DFT code", "known_error": "In our tests on over 100 crystals, our DFT code's and VASP's mean charges of an element differed by 0.01 e in the median, and by about 0.3 e at most, in perchlorates, where our DFT code's match a calculation with all the electrons."}, "notes": ["Sites are numbered by element in the order of the structure's list, and are given only where an element's atoms differ by 0.05 e or more.", "A Bader charge is not an oxidation state: in a salt it's usually smaller, and in an alloy it also counts how the atoms share the space.", "Our own script averages the atoms' charges, and gives any maximum of the density on a bond between two like atoms of a non-metal or metalloid to those atoms.", "Electrons between the atoms, as in an electride, count as an atom's unless the density has a maximum there.", "The values leave out spin–orbit coupling."], "caution": "The crystal's structure or ground state is in some doubt; see the notes after the results.", "structure": {"cell": {"a": 5.439, "c": 26.831}, "sites": [["Ca", "3a", 0, 0, 0], ["Ca", "6c", 0, 0, 0.1389], ["Pd", "18h", 0.1649, 0.8351, 0.2485], ["Au", "3b", 0, 0, 0.5], ["Au", "6c", 0, 0, 0.3332]], "relaxed_in": "r²SCAN", "starting_structure": "a guess, made by putting other elements into another crystal's structure, and relaxing or resizing it with learned potentials"}, "values": {"mean_charges_e": {"Ca": 1.44, "Pd": -0.44, "Au": -0.55}, "charges_of_unlike_sites_e": {"Ca1": 1.5, "Ca2": 1.41, "Au1": -0.73, "Au2": -0.46}, "mean_basin_volumes_Å3": {"Ca": 13.8, "Pd": 20.2, "Au": 22.1}}, "ground_state": {"method": "r²SCAN", "program": "our DFT code", "energy_above_hull_meV_per_atom": 0, "magnetic_order": "none"}, "notes_on_the_results": {"notes": ["The remaining notes are on the crystal's structure and ground state.", "Learned potentials relaxed some other structures of this formula and put them higher, and DFT didn't calculate them, so one may still be lower."]}, "run_times": {"this_property": ["Our DFT code, r²SCAN single point with Bader charges (12 atoms, 500 k-points): 37 s on 4 vCPUs (AMD EPYC)."]}}